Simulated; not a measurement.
{"material": "P4/nmm LaCuOS(001) on F-43m ScPtSb(100)", "family": "junctions of semiconductors and insulators", "design": {"substrate": "ScPtSb", "film": "LaCuOS", "fit": 1}, "method": "One abrupt interface between two stoichiometric slabs in vacuum, at 0 K, with the film strained to the substrate. Indices are on the axes of each space group's standard setting. Each crystal was relaxed beforehand in r²SCAN+rVV10 in VASP. The learned potential PET-MAD ranked its faces and endings, and with D3 chose the arrangement, and but for magnetic metals and some other magnets set the film's thinning and inner displacements and each slab's far face, which DFT holds as they are. r²SCAN+rVV10 in our DFT code (PAW, 480 eV, dipole correction) relaxed up to 6 Å on each side of the interface, and the same atoms of each slab alone, for up to three pairs of endings. The values are those of the pair with the highest work of separation less the cost of its two cuts, which is the potential's less what the bare slabs gain in DFT. That pair's bare film is then compared, by its shape, with a table, made once beforehand, of the substrates that this library's calculations relaxed for the same cut of its face. Here the most like of them lies clearly above the lowest in a cell that tiles this one, of those with no more paired anions. So the film is also started from that lowest slab, strained to fit, and relaxed and run in the same way as the search's. It ends 0.11 J/m² lower, so the work of separation, the film's bare levels and the dipole are that film's. The field that carries the film's band edges to the interface in the joined cell is still fitted with the search's own film. Band edges are those of the unstrained bulk crystals in HSE06, plus any spin–orbit shift, lined up by the atoms' potentials in each slab's middle, and followed to the interface along any field there. The spin–orbit shifts of ScPtSb and LaCuOS are from r²SCAN in VASP.", "check_against_measurements": {"summary": "The valence offsets were compared with published measurements on 103 pairs, whatever face was measured, and the conduction offsets on 40, many of them derived from measured gaps. They were 0.91 and 0.93 eV off (root mean square). Half of the valence offsets were within 0.38 eV, but 19 missed by over 1 eV, and the worst by 3.9 eV. Sorted afterwards, those with a face that is said to be made neutral by a partly filled plane, or with a warning of a field, did no better than predicting no change, and those with a gap of over 6 eV were about 1.2 eV off. The work and the dipole are unchecked. About a fifth of the library was added after this comparison: most of its magnets, ordered alloys and semimetals, every crystal of over 24 atoms, and those with Pr, Nd or a noble gas.", "properties": {"valence offset": {"bar": "missed, with a mean error in a change of 0.92 eV, against a bar of 0.35 and 1.76 for predicting no change", "least_change_taken_as_resolved": "0.95 eV"}, "conduction offset": {"bar": "missed, with a mean error in a change of 0.70 eV, against a bar of 0.35 and 1.42 for predicting no change", "least_change_taken_as_resolved": "0.95 eV"}}}, "known_limit": "Our DFT code often warns that a k-mesh, which is shifted off Γ, lacks the crystal's symmetry. For 107 bulk crystals with that warning, the HSE06 gaps were within 0.1 eV of VASP's. Its effect on the slabs is untested.", "warnings": ["Nothing tests how far the two crystals would react in time, or whether this interface could be grown. Other faces, endings or oxygen contents can give very different values."], "caution": "Some of these results are doubtful; see the notes after them.", "substrate": {"formula": "ScPtSb", "space_group": "F-43m", "lattice_lengths_A": [6.338, 6.338, 6.338], "face": "(100)", "cells_in_the_ending": 2, "outer_planes_before_relaxing": "Pt, Sc₂Sb₂ at 1.6 Å", "on_the_relaxed_bare_face": "each element's outermost atom lies at a depth of 0.0 Å for Pt, 1.0 Å for Sb and 1.2 Å for Sc", "hse06_gap_eV": 0.78, "r2scan_rvv10_gap_without_spin_orbit_coupling_eV": 0.75, "spin_orbit_coupling_included": true, "bare_ionisation_energy_eV": 3.99, "bare_electron_affinity_eV": 3.22}, "film": {"formula": "LaCuOS", "space_group": "P4/nmm", "lattice_lengths_A": [3.965, 3.965, 8.464], "face": "(001)", "cells_in_the_ending": 1, "outer_planes_before_relaxing": "Cu, S at 1.3 Å, La at 3.0 Å (the cut goes through a plane of Cu₂, and leaves it partly filled, with Cu)", "on_the_relaxed_bare_face": "each element's outermost atom lies at a depth of 0.0 Å for Cu, 0.1 Å for S, 2.5 Å for La and 3.7 Å for O", "note": "The lattice lengths are the unstrained crystal's, and the bare levels the strained film's.", "hse06_gap_eV": 2.86, "r2scan_rvv10_gap_without_spin_orbit_coupling_eV": 1.91, "spin_orbit_coupling_included": true, "bare_ionisation_energy_eV": 5.74, "bare_electron_affinity_eV": 2.88}, "fit": "5 cells of LaCuOS(001) on 4 of ScPtSb(100), with [120] along [01-1], in 80.4 Å² and 204 atoms; the film is strained by +1.1% and +1.1% in the plane and −1.3% along its normal", "values": {"valence_offset_eV": -1.23, "conduction_offset_eV": 0.85, "work_of_separation_J_per_m2": 1.33, "shortest_distance_across_A": 2.37, "interface_dipole_eV": 0.52, "alignment": "straddling (type I), with the lower conduction edge in ScPtSb and the higher valence edge in ScPtSb"}, "standard_errors": {}, "definitions": {"valence_offset_eV": "The film's valence edge less the substrate's.", "conduction_offset_eV": "The film's conduction edge less the substrate's.", "work_of_separation_J_per_m2": "The energy to part the interface into two relaxed slabs, with the film still strained.", "shortest_distance_across_A": "The shortest distance between an atom of the substrate and one of the film.", "interface_dipole_eV": "How far joining raises the film's levels against the substrate's, from where a common vacuum level puts them."}, "search": ["the learned potential PET-MAD, with D3's dispersion, relaxed 32 placings, and has a work of separation of 1.57 J/m² for this one, against its own bare slabs", "ScPtSb(100) is made neutral by a partly filled outer plane, and ends, before relaxing and in 2 cells of its face, in Pt, Sc₂Sb₂ at 1.6 Å", "LaCuOS ends, before relaxing and in one cell of its face, in Cu, S at 1.3 Å, La at 3.0 Å (the cut goes through a plane of Cu₂, and leaves it partly filled, with Cu)"], "other_endings": [], "bonding": "shortest distance across 2.37 Å (S–Pt, the film's atom first); contacts within 1.17 times their covalent radii and 0.7 Å of both atoms' shortest: S–Pt 1.2 per nm² at 2.37 Å, Cu–Pt 5.0 per nm² at 2.51–2.64 Å, Cu–Sb 6.2 per nm² at 2.62–2.81 Å, Cu–Sc 6.2 per nm² at 2.73–3.29 Å, S–Sc 1.2 per nm² at 2.87 Å", "structure": {"cell_A": [[0.0, 8.964, 0.0], [-8.964, 0.0, 0.0], [0.0, 0.0, 60.48]], "symbols": "Pt Sc Sb Sc Sb Pt Pt Sc Sb Sc Sb Pt Pt Sc Sb Sc Sb Pt Pt Sc Sb Sc Sb Pt Pt Sc Sb Sc Sb Pt Pt Sc Sb Sc Sb Pt Pt Sc Sb Sc Sb Pt Pt Sc Sb Sc Sb Pt Pt Sc Sb Sc Sb Pt Pt Sc Sb Sc Sb Pt Pt Sc Sb Sc Sb Pt Pt Sc Sb Sc Sb Pt Pt Sc Sb Sc Sb Pt Pt Sc Sb Sc Sb Pt Cu S La O O La S Cu Cu S La O O La S Cu Cu S La O O La S Cu Cu S La O O La S Cu Cu S La O O La S Cu Cu S La O O La S Cu Cu S La O O La S Cu Cu S La O O La S Cu Cu S La O O La S Cu Cu S La O O La S Cu Cu S La O O La S Cu Cu S La O O La S Cu Cu S La O O La S Cu Cu S La O O La S Cu Cu S La O O La S Cu", "substrate_atoms": 84, "positions_from_the_learned_potential_A": [[-2.24, 4.48, 6.84], [-4.51, 4.48, 8.01], [-6.72, 6.55, 7.83], [-8.93, 4.48, 8.02], [-6.72, 2.42, 7.83], [-8.96, 6.72, 9.54], [-8.96, 2.24, 9.53], [-6.72, 2.25, 11.09], [-0.0, 4.48, 11.12], [-2.24, 2.24, 11.09], [-8.96, 0.0, 11.12], [-2.24, 4.48, 12.68], [-6.72, 4.48, 12.68], [-4.48, 4.48, 14.27], [-2.24, 2.24, 14.27], [0.0, 4.48, 14.27], [-6.72, 2.24, 14.27], [0.0, 6.72, 15.85], [0.0, 2.24, 15.85], [-2.24, 6.72, 17.44], [0.0, 4.48, 17.44], [-2.24, 2.24, 17.44], [0.0, 0.0, 17.44], [-2.24, 4.48, 19.02], [-6.72, 4.48, 19.02], [-4.48, 4.48, 20.6], [-2.24, 2.24, 20.6], [0.0, 4.48, 20.6], [-6.72, 2.24, 20.6], [0.0, 6.72, 22.19], [0.0, 2.24, 22.19], [-2.23, 6.74, 23.77], [-0.0, 4.49, 23.77], [-2.24, 2.27, 23.77], [-0.0, 8.96, 23.76], [-2.23, 4.53, 25.34], [-6.75, 4.47, 25.35], [-8.91, 8.91, 26.98], [-2.37, 2.27, 26.9], [-0.06, 4.54, 27.06], [-6.59, 2.2, 26.89], [-8.95, 2.21, 28.14], [-6.72, 8.96, 6.84], [-0.03, 0.0, 8.01], [-2.24, 2.06, 7.83], [-4.45, 0.0, 8.02], [-2.24, 6.9, 7.83], [-4.48, 2.24, 9.54], [-4.48, 6.72, 9.53], [-2.24, 6.73, 11.09], [-4.48, 0.0, 11.12], [-6.72, 6.72, 11.09], [-4.48, 4.48, 11.12], [-6.72, 0.0, 12.68], [-2.24, 0.0, 12.68], [0.0, 0.0, 14.27], [-6.72, 6.72, 14.27], [-4.48, 0.0, 14.27], [-2.24, 6.72, 14.27], [-4.48, 2.24, 15.85], [-4.48, 6.72, 15.85], [-6.72, 2.24, 17.44], [-4.48, 0.0, 17.44], [-6.72, 6.72, 17.44], [-4.48, 4.48, 17.44], [-6.72, 0.0, 19.02], [-2.24, 0.0, 19.02], [0.0, 0.0, 20.6], [-6.72, 6.72, 20.6], [-4.48, 0.0, 20.6], [-2.24, 6.72, 20.6], [-4.48, 2.24, 22.19], [-4.48, 6.72, 22.19], [-6.73, 2.22, 23.76], [-4.48, 8.96, 23.76], [-6.73, 6.69, 23.77], [-4.49, 4.49, 23.77], [-6.74, 8.91, 25.31], [-2.22, 0.01, 25.33], [-4.47, 4.42, 26.89], [-6.76, 6.66, 26.97], [-4.51, 0.06, 26.87], [-2.2, 6.8, 26.98], [-4.48, 6.72, 28.34], [-7.99, 3.93, 53.64], [-8.9, 2.14, 52.89], [-6.21, 3.03, 51.14], [-8.0, 3.93, 49.92], [-7.1, 1.24, 49.9], [-8.9, 2.13, 48.66], [-6.21, 3.03, 47.08], [-8.0, 3.93, 45.76], [-7.11, 1.24, 45.76], [-8.9, 2.13, 44.44], [-6.21, 3.03, 42.83], [-8.0, 3.93, 41.58], [-7.11, 1.24, 41.58], [-8.9, 2.14, 40.34], [-6.21, 3.03, 38.73], [-8.0, 3.93, 37.41], [-7.11, 1.24, 37.4], [-8.9, 2.13, 36.08], [-6.25, 3.03, 34.48], [-8.03, 3.94, 33.21], [-7.13, 1.23, 33.21], [-8.9, 2.13, 31.94], [-6.1, 2.97, 30.55], [-6.94, 1.27, 29.36], [-0.82, 0.34, 53.64], [-1.72, 7.52, 52.89], [-8.0, 8.41, 51.14], [-0.83, 0.34, 49.92], [-8.9, 6.61, 49.9], [-1.73, 7.51, 48.66], [-8.0, 8.41, 47.08], [-0.83, 0.34, 45.76], [-8.9, 6.62, 45.76], [-1.73, 7.51, 44.44], [-8.0, 8.41, 42.83], [-0.83, 0.34, 41.58], [-8.9, 6.62, 41.58], [-1.73, 7.51, 40.34], [-8.0, 8.41, 38.73], [-0.83, 0.34, 37.41], [-8.9, 6.62, 37.4], [-1.73, 7.51, 36.08], [-8.01, 8.41, 34.47], [-0.81, 0.33, 33.22], [-8.9, 6.62, 33.18], [-1.72, 7.53, 31.98], [-8.22, 8.5, 30.03], [-8.95, 6.75, 28.69], [-4.41, 2.14, 53.64], [-5.31, 0.35, 52.89], [-2.62, 1.24, 51.14], [-4.42, 2.13, 49.92], [-3.52, 8.41, 49.9], [-5.31, 0.34, 48.66], [-2.62, 1.24, 47.08], [-4.42, 2.13, 45.76], [-3.52, 8.41, 45.76], [-5.31, 0.34, 44.44], [-2.62, 1.24, 42.83], [-4.42, 2.14, 41.58], [-3.52, 8.41, 41.58], [-5.31, 0.34, 40.34], [-2.62, 1.24, 38.73], [-4.42, 2.13, 37.41], [-3.52, 8.41, 37.4], [-5.31, 0.34, 36.08], [-2.6, 1.23, 34.49], [-4.42, 2.13, 33.35], [-3.5, 8.41, 33.27], [-5.29, 0.35, 32.02], [-2.69, 1.34, 30.57], [-3.32, 8.65, 29.34], [-6.2, 7.52, 53.64], [-7.1, 5.73, 52.89], [-4.42, 6.62, 51.14], [-6.21, 7.51, 49.92], [-5.31, 4.82, 49.9], [-7.11, 5.72, 48.66], [-4.42, 6.62, 47.08], [-6.21, 7.51, 45.76], [-5.31, 4.82, 45.76], [-7.1, 5.72, 44.44], [-4.42, 6.62, 42.83], [-6.21, 7.52, 41.58], [-5.31, 4.82, 41.58], [-7.11, 5.72, 40.34], [-4.42, 6.62, 38.73], [-6.21, 7.51, 37.41], [-5.31, 4.82, 37.4], [-7.1, 5.72, 36.08], [-4.42, 6.62, 34.48], [-6.23, 7.52, 33.24], [-5.34, 4.83, 33.29], [-7.12, 5.72, 31.98], [-4.42, 6.59, 30.68], [-5.32, 4.7, 29.52], [-2.61, 5.72, 53.64], [-3.52, 3.93, 52.89], [-0.83, 4.82, 51.14], [-2.62, 5.72, 49.92], [-1.73, 3.03, 49.9], [-3.52, 3.93, 48.66], [-0.83, 4.82, 47.08], [-2.62, 5.72, 45.76], [-1.73, 3.03, 45.76], [-3.52, 3.93, 44.44], [-0.83, 4.82, 42.83], [-2.62, 5.72, 41.58], [-1.73, 3.03, 41.58], [-3.52, 3.93, 40.34], [-0.83, 4.82, 38.73], [-2.62, 5.72, 37.41], [-1.73, 3.03, 37.4], [-3.52, 3.93, 36.08], [-0.83, 4.83, 34.48], [-2.6, 5.73, 33.26], [-1.7, 3.04, 33.23], [-3.55, 3.91, 32.07], [-0.6, 4.83, 29.9], [-2.0, 3.13, 29.39]], "relaxed_positions_A": [[-2.24, 4.48, 6.84], [-4.51, 4.48, 8.01], [-6.72, 6.55, 7.83], [-8.93, 4.48, 8.02], [-6.72, 2.42, 7.83], [-8.96, 6.72, 9.54], [-8.96, 2.24, 9.53], [-6.72, 2.25, 11.09], [-0.0, 4.48, 11.12], [-2.24, 2.24, 11.09], [-8.96, 0.0, 11.12], [-2.24, 4.48, 12.68], [-6.72, 4.48, 12.68], [-4.48, 4.48, 14.27], [-2.24, 2.24, 14.27], [0.0, 4.48, 14.27], [-6.72, 2.24, 14.27], [0.0, 6.72, 15.85], [0.0, 2.24, 15.85], [-2.24, 6.72, 17.44], [0.0, 4.48, 17.44], [-2.24, 2.24, 17.44], [0.0, 0.0, 17.44], [-2.24, 4.48, 19.02], [-6.72, 4.48, 19.02], [-4.48, 4.48, 20.6], [-2.24, 2.24, 20.6], [0.0, 4.48, 20.6], [-6.72, 2.24, 20.6], [0.0, 6.72, 22.19], [0.0, 2.24, 22.19], [-2.24, 6.75, 23.76], [0.01, 4.49, 23.79], [-2.23, 2.28, 23.77], [0.0, 8.97, 23.77], [-2.23, 4.53, 25.34], [-6.73, 4.48, 25.35], [-8.89, 8.91, 26.95], [-2.41, 2.27, 26.91], [-0.04, 4.53, 27.06], [-6.56, 2.21, 26.91], [-8.97, 2.2, 28.08], [-6.72, 8.96, 6.84], [-0.03, 0.0, 8.01], [-2.24, 2.06, 7.83], [-4.45, 0.0, 8.02], [-2.24, 6.9, 7.83], [-4.48, 2.24, 9.54], [-4.48, 6.72, 9.53], [-2.24, 6.73, 11.09], [-4.48, 0.0, 11.12], [-6.72, 6.72, 11.09], [-4.48, 4.48, 11.12], [-6.72, 0.0, 12.68], [-2.24, 0.0, 12.68], [0.0, 0.0, 14.27], [-6.72, 6.72, 14.27], [-4.48, 0.0, 14.27], [-2.24, 6.72, 14.27], [-4.48, 2.24, 15.85], [-4.48, 6.72, 15.85], [-6.72, 2.24, 17.44], [-4.48, 0.0, 17.44], [-6.72, 6.72, 17.44], [-4.48, 4.48, 17.44], [-6.72, 0.0, 19.02], [-2.24, 0.0, 19.02], [0.0, 0.0, 20.6], [-6.72, 6.72, 20.6], [-4.48, 0.0, 20.6], [-2.24, 6.72, 20.6], [-4.48, 2.24, 22.19], [-4.48, 6.72, 22.19], [-6.73, 2.23, 23.77], [-4.48, 8.96, 23.75], [-6.73, 6.7, 23.78], [-4.48, 4.49, 23.77], [-6.71, 8.92, 25.31], [-2.23, 0.02, 25.31], [-4.47, 4.46, 26.93], [-6.76, 6.67, 27.0], [-4.51, 0.05, 26.89], [-2.14, 6.81, 26.95], [-4.42, 6.75, 28.32], [-8.04, 3.84, 53.68], [-8.94, 2.05, 52.92], [-6.26, 2.94, 51.17], [-8.05, 3.84, 49.96], [-7.15, 1.15, 49.94], [-8.94, 2.05, 48.7], [-6.26, 2.94, 47.12], [-8.05, 3.84, 45.8], [-7.15, 1.15, 45.79], [-8.94, 2.05, 44.47], [-6.26, 2.94, 42.86], [-8.05, 3.84, 41.62], [-7.15, 1.15, 41.62], [-8.94, 2.05, 40.37], [-6.26, 2.94, 38.76], [-8.05, 3.84, 37.44], [-7.15, 1.15, 37.44], [-8.94, 2.05, 36.12], [-6.28, 2.93, 34.51], [-8.07, 3.84, 33.24], [-7.16, 1.14, 33.21], [-8.95, 2.04, 31.96], [-6.11, 2.94, 30.48], [-7.03, 1.23, 29.35], [-0.87, 0.26, 53.68], [-1.77, 7.43, 52.92], [-8.05, 8.32, 51.17], [-0.88, 0.25, 49.96], [-8.94, 6.53, 49.94], [-1.77, 7.42, 48.7], [-8.05, 8.32, 47.12], [-0.88, 0.25, 45.8], [-8.95, 6.53, 45.79], [-1.77, 7.43, 44.47], [-8.05, 8.32, 42.86], [-0.88, 0.26, 41.62], [-8.94, 6.53, 41.62], [-1.77, 7.43, 40.37], [-8.05, 8.32, 38.76], [-0.88, 0.25, 37.44], [-8.95, 6.53, 37.44], [-1.77, 7.43, 36.12], [-8.05, 8.33, 34.49], [-0.86, 0.25, 33.24], [-8.95, 6.53, 33.21], [-1.78, 7.43, 31.98], [-8.16, 8.42, 30.08], [-9.02, 6.79, 28.66], [-4.45, 2.05, 53.68], [-5.36, 0.26, 52.92], [-2.67, 1.15, 51.17], [-4.46, 2.05, 49.96], [-3.57, 8.32, 49.94], [-5.36, 0.25, 48.7], [-2.67, 1.15, 47.12], [-4.46, 2.05, 45.8], [-3.57, 8.32, 45.79], [-5.36, 0.25, 44.47], [-2.67, 1.15, 42.86], [-4.46, 2.05, 41.62], [-3.57, 8.32, 41.62], [-5.36, 0.26, 40.37], [-2.67, 1.15, 38.76], [-4.46, 2.05, 37.44], [-3.57, 8.32, 37.44], [-5.36, 0.25, 36.12], [-2.65, 1.14, 34.51], [-4.46, 2.03, 33.33], [-3.55, 8.32, 33.27], [-5.33, 0.26, 32.0], [-2.71, 1.13, 30.44], [-2.53, 8.5, 28.91], [-6.25, 7.43, 53.68], [-7.15, 5.64, 52.92], [-4.46, 6.53, 51.17], [-6.26, 7.42, 49.96], [-5.36, 4.73, 49.94], [-7.15, 5.63, 48.7], [-4.46, 6.53, 47.12], [-6.26, 7.43, 45.8], [-5.36, 4.74, 45.79], [-7.15, 5.63, 44.47], [-4.46, 6.53, 42.86], [-6.26, 7.43, 41.62], [-5.36, 4.74, 41.62], [-7.15, 5.63, 40.37], [-4.46, 6.53, 38.76], [-6.26, 7.43, 37.44], [-5.36, 4.74, 37.44], [-7.15, 5.63, 36.12], [-4.46, 6.53, 34.51], [-6.27, 7.43, 33.25], [-5.38, 4.73, 33.32], [-7.17, 5.63, 32.01], [-4.46, 6.45, 30.67], [-5.44, 4.75, 29.52], [-2.66, 5.64, 53.68], [-3.56, 3.85, 52.92], [-0.88, 4.73, 51.17], [-2.67, 5.63, 49.96], [-1.77, 2.94, 49.94], [-3.57, 3.84, 48.7], [-0.88, 4.74, 47.12], [-2.67, 5.63, 45.8], [-1.77, 2.94, 45.79], [-3.57, 3.84, 44.47], [-0.88, 4.74, 42.86], [-2.67, 5.64, 41.62], [-1.77, 2.94, 41.62], [-3.57, 3.84, 40.37], [-0.88, 4.74, 38.76], [-2.67, 5.63, 37.44], [-1.77, 2.94, 37.44], [-3.57, 3.84, 36.12], [-0.88, 4.74, 34.51], [-2.65, 5.63, 33.27], [-1.76, 2.94, 33.23], [-3.6, 3.82, 32.07], [-0.62, 4.78, 29.86], [-1.95, 3.03, 29.43]], "largest_force_eV_per_A": 0.075}, "notes_on_the_results": {"warnings": ["ScPtSb's bare levels, and so the dipole, are those of its partly filled plane, and may be far from a real surface's. So may the line-up, where the crystals hardly bond.", "LaCuOS's bare levels, and so the dipole, are those of its partly filled plane, and may be far from a real surface's. So may the line-up, where the crystals hardly bond.", "The crystals have begun to react or mix, and the values include that. These atoms have lost at least half of their shortest bonds to their own crystal, and are bonded to the other: 1 Cu of LaCuOS (from S to Sb) and 1 S of LaCuOS (from Cu to Pt).", "Alone, the slab of LaCuOS has rearranged, moving an atom of Cu by 3.0 Å. Its bare levels are that slab's, and the work is measured against it.", "The joined cell is the search's own, and wasn't started again from the lower bare film, so it may not be the lowest. A lower one would have a higher work, and could have another line-up and dipole.", "The comparison with measurements had each search's own bare slabs and joined cell, so it doesn't test a work that is found this way."]}, "run_times": ["structure search with the learned potential PET-MAD and D3 (204 atoms): 403 s on 16 vCPUs (AMD EPYC).", "r²SCAN+rVV10 potentials and edges of a bulk crystal in our DFT code, 2 runs (3 to 8 atoms): 4 to 5 s each on 16 vCPUs (AMD EPYC).", "HSE06 band edges of a bulk crystal in our DFT code, 2 runs (3 to 8 atoms): 9 to 10 s each on 16 vCPUs (AMD EPYC).", "r²SCAN+rVV10 relaxation of a slab in our DFT code, 3 runs (84 to 204 atoms): 63 to 1,980 s each on 16 vCPUs (Intel Xeon).", "r²SCAN+rVV10 single point of a slab in our DFT code (204 atoms): 672 s on 60 vCPUs (Intel Xeon).", "r²SCAN+rVV10 single point of a slab in our DFT code, 2 runs (84 to 120 atoms): 76 to 186 s each on 16 vCPUs (AMD EPYC).", "r²SCAN+rVV10 relaxation of the film that starts from the table's slab in our DFT code (120 atoms): 300 s on 16 vCPUs (Intel Xeon).", "r²SCAN+rVV10 single point of the film that starts from the table's slab in our DFT code (120 atoms): 200 s on 16 vCPUs (Intel Xeon).", "HSE06 band edges of ScPtSb, at listed points and over the zone, in our DFT code (3 atoms): 11 s on 16 vCPUs (Intel Xeon).", "HSE06 band edges of LaCuOS, at listed points and over the zone, in our DFT code (8 atoms): 12 s on 16 vCPUs (Intel Xeon)."]}